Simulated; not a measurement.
{"formula": "NaBa4P3O", "space_group": "I4/mcm", "property": "Bader charges", "method": {"name": "r²SCAN+rVV10, with Bader's analysis of the density", "program": "our DFT code", "known_error": "In our tests on over 100 crystals, our DFT code's and VASP's mean charges of an element differed by 0.01 e in the median, and by about 0.3 e at most, in perchlorates, where our DFT code's match a calculation with all the electrons."}, "notes": ["Sites are numbered by element in the order of the structure's list, and are given only where an element's atoms differ by 0.05 e or more.", "A Bader charge is not an oxidation state: in a salt it's usually smaller, and in an alloy it also counts how the atoms share the space.", "Our own script averages the atoms' charges, and gives any maximum of the density on a bond between two like atoms of a non-metal or metalloid to those atoms.", "The remaining notes are on the crystal's structure and ground state.", "The gap in r²SCAN+rVV10 is typically 20 to 30% too narrow, by our tests."], "values": {"mean_charges_e": {"Na": 0.8, "Ba": 1.31, "P": -1.54, "O": -1.43}, "charges_of_unlike_sites_e": {"P1": -1.91, "P2": -1.35}, "mean_basin_volumes_Å3": {"Na": 11.7, "Ba": 27.7, "P": 37.3, "O": 17.6}}, "structure": {"cell": {"a": 7.976, "c": 15.835}, "sites": [["Na", "4c", 0, 0, 0], ["Ba", "16l", 0.1733, 0.6733, 0.149], ["P", "4a", 0, 0, 0.25], ["P", "8h", 0.3987, 0.8987, 0], ["O", "4b", 0, 0.5, 0.25]], "relaxed_in": "r²SCAN+rVV10", "starting_structure": "a guess, made by putting other elements into a known structure and scaling its cell"}, "ground_state": {"method": "r²SCAN+rVV10", "program": "our DFT code", "energy_above_hull_meV_per_atom": 11, "magnetic_order": "none"}, "run_times": {"this_property": ["Our DFT code, r²SCAN+rVV10 single point with Bader charges (18 atoms, 75 k-points): 37 s on 4 vCPUs (Intel Xeon)."]}}